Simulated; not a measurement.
{"reaction": "Ta(CH3)2Cl3 + HCl → Ta(CH3)Cl4 + CH4", "what": "Protolysis in the gas: the Cl of HCl takes the place of CH3 on Ta, and that leaves with its H.", "about": "One reaction of two uncharged molecules in the gas. The first is a precursor for atomic layer or chemical vapour deposition, a fragment of one or the product of its earlier exchanges, and the other a co-reactant, etchant, by-product or radical that it may meet. Such reactions run where doses overlap, and are only analogues of those on a surface. The reaction was listed by rule, so the same pair may react faster in another way, and its molecules may never have been made. Each is taken as a monomer, though some, such as BH3 and many of Al's, dimerise. Formulas show which atoms are joined, and no multiple bonds.", "method": {"program": "PySCF 2.15.1, in Gaussian basis sets with density fitting. Elements beyond Kr have scalar-relativistic core potentials, and lighter ones no relativity.", "search": "The learned potential OrbMol-v2 searched each molecule's shapes, conformers and spins. It sought the path from random guesses with the bonds half made, and by drawing the free molecules together, and followed each saddle down on both sides. Isomers of one complex are taken to interconvert freely.", "structures": "The lowest few forms of each molecule and the lowest path's saddles were relaxed in ωB97X-D3(BJ), in def2-TZVP with def2-SVP on C and H. So were that path's intermediates, and the reactants' complex and the deepest one where the potential binds them by over 34 kJ/mol, in one whole spin. That functional also gave the harmonic vibrations (by finite differences), the dipoles, the Mayer bond orders and the Hirshfeld charges, whose free atoms are spherical, spin-restricted Hartree–Fock ones.", "energies": "Single points on those structures in def2-TZVPD, with no counterpoise correction. ωB97M-V is the main method, and each molecule has the spin that is lowest in it. Open shells are unrestricted, and so is a singlet saddle, pair's complex or molecule with a partly filled d shell, where ωB97X-D3(BJ) finds that lower. Those states were tested for stability only in that functional, from which the others start. The d⁰ molecules of Cr, Ru and Os were tested too, unless a doubt says otherwise, but are taken as open shells only where all four functionals prefer that by 8 kJ/mol or more, since exact exchange favours it. Other singlet molecules are restricted and untested. r²SCAN has no exact exchange, and usually puts barriers too low. Spin–orbit coupling is left out, but for the levels of free O, OH and halogen atoms, which are from separate first-order PBE0 runs in our DFT code.", "CCSD(T)": "On restricted Hartree–Fock orbitals with a frozen core, in def2-TZVPP, plus MP2's change on going to def2-QZVPP. It isn't extrapolated to a complete basis. Transition metals' outer s and p shells, and the d shells of Ga to Br and In to I, are correlated in these valence bases with no counterpoise correction, which overbinds their saddles and complexes (by up to 26 kJ/mol, or 39%, in a few tests in MP2).", "thermal_terms": "Ideal gases at 1 bar, of rigid rotors with unscaled harmonic vibrations, each in one conformer. The entropy of modes under about 100 cm⁻¹ is damped by Grimme's formula. All the methods share these terms.", "rates": "Transition-state theory from the free reactants over each saddle, with Eckart's tunnelling. That is in series with their meeting, as hard spheres 5 Å across, and with the products' parting, by detailed balance with such a meeting (or for a single product, with its falling apart at kT/h). They're forward rates, in the limit of high pressure, with any complex in a steady state. An error of 10 kJ/mol changes one eightfold at 300 °C. The shared entropies' error can be tenfold too, and isn't in the spread."}, "known_errors": ["Against measurements on small molecules, ωB97M-V missed three of our five marks. Its reaction enthalpies are off by 7 kJ/mol on average (8%) in 27 cases with no transition metal, which passed, and by 20 (24%) in 14 with one, which missed. Its 16 rates of abstraction are off threefold on average, which passed. Its 12 other rates are off twentyfold, and their changes between like cases by 106%, which missed. The worst are its only two of transition metals: Ti(NMe2)4 with NH3 is ten million times too slow, for no known reason, and Fe(CO)4 with H2, which changes spin, 20,000 times too fast. Its 20 activation energies are off by 7 kJ/mol (42%), which missed. In that order CCSD(T), which lacks that Ti case, is off by 6%, 16%, elevenfold, eightfold and 21%. Four more cases have no calculated rate. Nearly all the rates are of silanes and germanes, and none is of Mo, W, Ru, Rh or Ir, nor of an exchange between centres, a silylation, an addition to an oxo or a transfer of O.", "In 47 random cases with a rate, most of them small, a separate search from other random starts gave one over ten times higher in 1 (2%), by 300,000 times, and over ten times lower in 2.", "DFT refines only the potential's lowest saddle for a stage, unless that fails. "], "molecules": {"Ta(CH3)2Cl3": {"spin": "singlet", "reacting_bonds": ["Ta–C 2.14 Å, order 1.11"], "charges_e": ["Ta +0.65"], "dipole_D": 1.41, "symmetry_number": 2}, "HCl": {"spin": "singlet", "reacting_bonds": ["H–Cl 1.28 Å, order 0.99"], "dipole_D": 1.26, "symmetry_number": 1}, "Ta(CH3)Cl4": {"spin": "singlet", "reacting_bonds": ["Ta–Cl 2.28 Å, order 1.19"], "charges_e": ["Ta +0.63"], "dipole_D": 1.41, "symmetry_number": 2}, "CH4": {"spin": "singlet", "reacting_bonds": ["H–C 1.10 Å, order 1.00"], "dipole_D": 0.0, "symmetry_number": 12}}, "reaction_enthalpy_at_298_K_kJ_mol": {"ωB97M-V": -137.4, "PW6B95-D3(BJ)": -146.3, "PBE0-D3(BJ)": -140.7, "r²SCAN-D4": -147.1, "CCSD(T)": -137.9, "range": "9.7 kJ/mol, 7% of their mean size", "signs": "agree"}, "of_which_zero_point_kJ_mol": 9.7, "reaction_entropy_at_298_K_J_mol_K": -7.8, "ωB97M-V_reaction_free_energy_at_1_bar_kJ_mol": {"100 °C": -134.4, "200 °C": -133.2, "300 °C": -131.7, "400 °C": -130.1}, "paths": [{"whole_spin": "singlet", "tries": 192, "path": "The lowest found. A lower one may exist.", "stages": [{"saddle_between": "the reactants' complex and the products' complex, by descents in DFT", "imaginary_mode_cm-1": "428i", "enthalpy_over_the_free_reactants_at_298_K_kJ_mol": {"ωB97M-V": 31.6, "PW6B95-D3(BJ)": 26.2, "PBE0-D3(BJ)": 20.0, "r²SCAN-D4": 15.5, "CCSD(T)": 28.9, "range": "16.1 kJ/mol, 66% of their mean size", "signs": "agree"}, "of_which_zero_point_kJ_mol": 3.2, "entropy_at_298_K_J_mol_K": -154.1, "parting": ["Ta–C 2.28 Å, order 0.84", "H–Cl 1.40 Å, order 0.69"], "forming": ["Ta–Cl 2.78 Å, order 0.41", "H–C 1.59 Å, order 0.20"], "charge_on_the_first_reactants_atoms_e": -0.03, "structure_Å": "Ta 0.00 0.00 0.00; C 0.78 -0.35 -2.11; H 1.69 -0.76 -1.64; H 0.37 -1.15 -2.74; H 1.11 0.50 -2.73; C -1.63 0.74 1.17; H -1.29 0.58 2.21; H -1.82 1.81 1.02; H -2.56 0.17 1.01; Cl -0.94 -2.10 -0.24; Cl 0.96 2.09 -0.23; Cl 1.53 -0.70 1.53; Cl -1.91 0.87 -1.82; H -0.66 0.31 -2.09"}], "lowest_complexes_found": [{"what": "the reactants' complex", "enthalpy_over_the_free_reactants_at_298_K_kJ_mol": {"ωB97M-V": -11.7, "PW6B95-D3(BJ)": -11.7, "PBE0-D3(BJ)": -13.7, "r²SCAN-D4": -11.3, "range": "2.4 kJ/mol, 20% of their mean size", "signs": "agree"}, "entropy_at_298_K_J_mol_K": -114.9, "parting": ["Ta–C 2.13 Å, order 1.13", "H–Cl 1.29 Å, order 0.95"], "forming": ["Ta–Cl 4.39 Å, order 0.03", "H–C 3.42 Å, order 0.00"], "charge_on_the_first_reactants_atoms_e": 0.02}]}], "rates": {"°C": [100, 200, 300, 400], "log10_rate_constant_cm3_per_molecule_and_s": {"ωB97M-V": [-18.8, -17.7, -16.9, -16.4], "PW6B95-D3(BJ)": [-18.1, -17.1, -16.4, -15.9], "PBE0-D3(BJ)": [-17.2, -16.4, -15.9, -15.5], "r²SCAN-D4": [-16.6, -15.9, -15.5, -15.1], "CCSD(T)": [-18.4, -17.4, -16.7, -16.2], "range": [2.2, 1.8, 1.4, 1.3]}, "ωB97M-V_log10_chance_per_collision": [-9.4, -8.3, -7.6, -7.1], "ωB97M-V_limited_at_300_°C_by": "a saddle", "ωB97M-V_tunnelling_factor_at_the_highest_saddle": [1.1, 1.1, 1.1, 1.0]}, "run_times": ["search over shapes, conformers and spins, with the learned potential OrbMol-v2, 4 runs (2 to 12 atoms): 9 to 31 s each on 4 vCPUs (AMD EPYC, Intel Xeon).", "ωB97X-D3(BJ) relaxations and vibrations, and single points in four functionals, in PySCF, 2 runs (9 to 12 atoms): 490 to 528 s each on 8 vCPUs (AMD EPYC, Intel Xeon).", "ωB97X-D3(BJ) relaxations and vibrations, and single points in four functionals, in PySCF, 2 runs (2 to 5 atoms): 8 to 15 s each on 4 vCPUs (AMD EPYC).", "search for a reaction's path, with the learned potential OrbMol-v2, 2 runs (14 atoms): 310 to 796 s each on 16 vCPUs (AMD EPYC).", "ωB97X-D3(BJ) saddle search and vibrations, and single points in four functionals, in PySCF (14 atoms): 2,549 s on 8 vCPUs (AMD EPYC).", "ωB97X-D3(BJ) relaxation of a complex, its vibrations, and single points in four functionals, in PySCF (14 atoms): 831 s on 8 vCPUs (AMD EPYC).", "CCSD(T) in a triple-zeta basis, and MP2 in that and a quadruple-zeta one, in PySCF (14 atoms): 2,286 s on 32 vCPUs (AMD EPYC).", "CCSD(T) in a triple-zeta basis, and MP2 in that and a quadruple-zeta one, in PySCF, 2 runs (9 to 12 atoms): 1,255 to 1,917 s each on 16 vCPUs (AMD EPYC, Intel Xeon).", "CCSD(T) in a triple-zeta basis, and MP2 in that and a quadruple-zeta one, in PySCF, 2 runs (2 to 5 atoms): 4 to 7 s each on 4 vCPUs (AMD EPYC)."]}